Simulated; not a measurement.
{"formula": "PtIn5", "space_group": "I4/mcm", "property": "Bader charges", "method": {"name": "r²SCAN, with Bader's analysis of the density", "program": "our DFT code", "known_error": "In our tests on over 100 crystals, our DFT code's and VASP's mean charges of an element differed by 0.01 e in the median, and by about 0.3 e at most, in perchlorates, where our DFT code's match a calculation with all the electrons."}, "notes": ["Sites are numbered by element in the order of the structure's list, and are given only where an element's atoms differ by 0.05 e or more.", "A Bader charge is not an oxidation state: in a salt it's usually smaller, and in an alloy it also counts how the atoms share the space.", "Our own script averages the atoms' charges, and gives any maximum of the density on a bond between two like atoms of a non-metal or metalloid to those atoms.", "Electrons between the atoms, as in an electride, count as an atom's unless the density has a maximum there.", "The values leave out spin–orbit coupling."], "values": {"mean_charges_e": {"Pt": -1.25, "In": 0.25}, "charges_of_unlike_sites_e": {"In1": 0.36, "In2": 0.22}, "mean_basin_volumes_Å3": {"Pt": 24.0, "In": 23.0}}, "structure": {"cell": {"a": 7.107, "c": 10.995}, "sites": [["Pt", "4a", 0, 0, 0.25], ["In", "4c", 0, 0, 0], ["In", "16l", 0.1502, 0.6502, 0.1426]], "relaxed_in": "r²SCAN", "starting_structure": "a guess, made by putting other elements into a known structure and scaling its cell"}, "ground_state": {"method": "r²SCAN", "program": "our DFT code", "energy_above_hull_meV_per_atom": 39, "magnetic_order": "none"}, "run_times": {"this_property": ["Our DFT code, r²SCAN single point with Bader charges (12 atoms, 7×7×7 k-mesh): 34 s on 4 vCPUs (Intel Xeon)."]}}